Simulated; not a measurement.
{"series": "Selective deposition: Ru(tmm)(CO)₃ [tricarbonyl(trimethylenemethane)ruthenium] on a layer of each inhibitor on methylated amorphous SiO₂ (a model of SiOCH), with 2.8 Si–CH₃ and 1.4 OH per nm²", "what_changes": "the inhibitor", "about": "These values are gathered from the members' own records, and the series may have further members that aren't given here. A pair of members is compared in the methods that have both. The methods disagree on it if two put it in opposite orders, each by more than any stated margin, and it's otherwise too close to tell if one is within that margin. Signs are counted likewise. A percentage is null where the mean size is within the margin. Agreement between methods doesn't show that they're right.", "quantities": [{"quantity": "the whole precursor's adsorption energy on the full layer, in eV", "methods_and_checks": ["Plane-wave PAW DFT on slabs in the DFT code. Learned potentials proposed the structures, r²SCAN+rVV10 converged them, and any other method is a single point on those. Energies have no zero-point terms. Each member has the fastest of its searched reactions, by transition-state theory at 250 °C and 10 Pa, so the sort can change along the series. A product can fall back until its by-product leaves, or until a further step uses it up, which is assumed to take a second. An H atom that splits off an arriving molecule on a metal is assumed not to return. The layer is one packing in a small periodic cell, on an ideal slab, and a missing molecule repeats in every cell. A real layer has a range of gaps, and boundaries and dirt, and can spread aside to make room. A co-reactant can also change it, as by hydrolysing a silane's remaining ligands. So these numbers don't say whether a real film grows. No barrier in a layer has been checked against a measurement. Forty cases on layers were searched again, from another seed and with twice the effort. In r²SCAN+rVV10, 76 bound states moved by 0.06 eV on average (5% of the binding), and three were lower by 0.2 to 0.9 eV. 126 reactions' tops moved by 0.15 eV (13% of their mean distance from the gas's level): 12 were lower by 0.2 to 1.3 eV, and 14 higher by 0.2 to 1.0. So the fastest rate at 250 °C moved over a hundredfold on 17 of 75 faces. Both searches share their potentials and their rules for sites, and can miss the same path. These are calculated steps on ideal slabs, and no forecast of whether or where a film grows, even where the methods agree. A rule that we built on such steps called 22 of 50 published cases of selective deposition rightly (44%), where always saying “no selectivity” gets 25."], "members": [{"member": "APTES [(3-aminopropyl)triethoxysilane]", "r²SCAN+rVV10": -0.66, "rev-vdW-DF2": -0.6, "optB88-vdW": -0.88, "HSE06-D3(BJ)": -0.73, "ωB97M-V": -0.71}, {"member": "AcOH [acetic acid]", "r²SCAN+rVV10": -0.52, "rev-vdW-DF2": -0.46, "optB88-vdW": -0.68, "HSE06-D3(BJ)": -0.59, "ωB97M-V": -0.56}, {"member": "BuPO₃H₂ [butylphosphonic acid]", "r²SCAN+rVV10": -0.6, "rev-vdW-DF2": -0.51, "optB88-vdW": -0.78, "HSE06-D3(BJ)": -0.66, "ωB97M-V": -0.65}, {"member": "HCOOH [formic acid]", "r²SCAN+rVV10": -0.52, "rev-vdW-DF2": -0.42, "optB88-vdW": -0.66, "HSE06-D3(BJ)": -0.57, "ωB97M-V": -0.56}, {"member": "IiPr [1,3-diisopropylimidazol-2-ylidene]", "r²SCAN+rVV10": -0.55, "rev-vdW-DF2": -0.51, "optB88-vdW": -0.76, "HSE06-D3(BJ)": -0.63, "ωB97M-V": -0.6}, {"member": "MeSO₃H [methanesulfonic acid]", "r²SCAN+rVV10": -0.48, "rev-vdW-DF2": -0.41, "optB88-vdW": -0.65, "HSE06-D3(BJ)": -0.57, "ωB97M-V": -0.52}, {"member": "OctPO₃H₂ [octylphosphonic acid]", "r²SCAN+rVV10": -0.64, "rev-vdW-DF2": -0.57, "optB88-vdW": -0.88, "HSE06-D3(BJ)": -0.72, "ωB97M-V": -0.7}, {"member": "PhCOOH [benzoic acid]", "r²SCAN+rVV10": -0.6, "rev-vdW-DF2": -0.55, "optB88-vdW": -0.8, "HSE06-D3(BJ)": -0.68, "ωB97M-V": -0.65}, {"member": "PhPO₃H₂ [phenylphosphonic acid]", "r²SCAN+rVV10": -0.6, "rev-vdW-DF2": -0.49, "optB88-vdW": -0.79, "HSE06-D3(BJ)": -0.71, "ωB97M-V": -0.67}, {"member": "Si(nBu)(OH)₃ [butyltrihydroxysilane]", "r²SCAN+rVV10": -0.62, "rev-vdW-DF2": -0.55, "optB88-vdW": -0.82, "HSE06-D3(BJ)": -0.59, "ωB97M-V": -0.68}, {"member": "SiMe(NMe₂)₃ [tris(dimethylamino)(methyl)silane]", "r²SCAN+rVV10": -0.56, "rev-vdW-DF2": -0.5, "optB88-vdW": -0.77, "HSE06-D3(BJ)": -0.63, "ωB97M-V": -0.59}, {"member": "SiMe₂(C₂H₄CF₃)(NMe₂) [(dimethylamino)dimethyl(3,3,3-trifluoropropyl)silane]", "r²SCAN+rVV10": -0.6, "rev-vdW-DF2": -0.53, "optB88-vdW": -0.78, "HSE06-D3(BJ)": -0.63, "ωB97M-V": -0.63}, {"member": "SiMe₂(NMe₂)₂ [bis(dimethylamino)dimethylsilane]", "r²SCAN+rVV10": -0.59, "rev-vdW-DF2": -0.53, "optB88-vdW": -0.8, "HSE06-D3(BJ)": -0.67, "ωB97M-V": -0.62}, {"member": "SiMe₂(nBu)(NMe₂) [butyl(dimethylamino)dimethylsilane]", "r²SCAN+rVV10": -0.64, "rev-vdW-DF2": -0.53, "optB88-vdW": -0.83, "HSE06-D3(BJ)": -0.67, "ωB97M-V": -0.7}, {"member": "SiMe₂(nOct)(NMe₂) [(dimethylamino)dimethyl(octyl)silane]", "r²SCAN+rVV10": -0.53, "rev-vdW-DF2": -0.49, "optB88-vdW": -0.73, "HSE06-D3(BJ)": -0.58, "ωB97M-V": -0.59}, {"member": "SiMe₂(tBu)(NMe₂) [(tert-butyl)(dimethylamino)dimethylsilane]", "r²SCAN+rVV10": -0.58, "rev-vdW-DF2": -0.52, "optB88-vdW": -0.77, "HSE06-D3(BJ)": -0.64, "ωB97M-V": -0.63}, {"member": "SiMe₃(NMe₂) [(dimethylamino)trimethylsilane]", "r²SCAN+rVV10": -0.55, "rev-vdW-DF2": -0.48, "optB88-vdW": -0.74, "HSE06-D3(BJ)": -0.62, "ωB97M-V": -0.58}, {"member": "nPrCOOH [butanoic acid]", "r²SCAN+rVV10": -0.57, "rev-vdW-DF2": -0.48, "optB88-vdW": -0.73, "HSE06-D3(BJ)": -0.63, "ωB97M-V": -0.59}, {"member": "tBuCOOH [pivalic acid]", "r²SCAN+rVV10": -0.55, "rev-vdW-DF2": -0.5, "optB88-vdW": -0.76, "HSE06-D3(BJ)": -0.63, "ωB97M-V": -0.59}]}, {"quantity": "the energy of the fastest reaction's top on the full layer, from the reactants, in eV", "methods_and_checks": ["Plane-wave PAW DFT on slabs in the DFT code. Learned potentials proposed the structures, r²SCAN+rVV10 converged them, and any other method is a single point on those. Energies have no zero-point terms. Each member has the fastest of its searched reactions, by transition-state theory at 250 °C and 10 Pa, so the sort can change along the series. A product can fall back until its by-product leaves, or until a further step uses it up, which is assumed to take a second. An H atom that splits off an arriving molecule on a metal is assumed not to return. The layer is one packing in a small periodic cell, on an ideal slab, and a missing molecule repeats in every cell. A real layer has a range of gaps, and boundaries and dirt, and can spread aside to make room. A co-reactant can also change it, as by hydrolysing a silane's remaining ligands. So these numbers don't say whether a real film grows. No barrier in a layer has been checked against a measurement. Forty cases on layers were searched again, from another seed and with twice the effort. In r²SCAN+rVV10, 76 bound states moved by 0.06 eV on average (5% of the binding), and three were lower by 0.2 to 0.9 eV. 126 reactions' tops moved by 0.15 eV (13% of their mean distance from the gas's level): 12 were lower by 0.2 to 1.3 eV, and 14 higher by 0.2 to 1.0. So the fastest rate at 250 °C moved over a hundredfold on 17 of 75 faces. Both searches share their potentials and their rules for sites, and can miss the same path. These are calculated steps on ideal slabs, and no forecast of whether or where a film grows, even where the methods agree. A rule that we built on such steps called 22 of 50 published cases of selective deposition rightly (44%), where always saying “no selectivity” gets 25."], "members": [{"member": "APTES [(3-aminopropyl)triethoxysilane]", "note": "[C₇H₁₈NO₂Si]* + Ru(tmm)(CO)₃ → [C₇H₁₈NO₂Si]Ru(tmm)(CO)₂* + CO, where the inhibitor's group is in square brackets.", "r²SCAN+rVV10": 1.18, "rev-vdW-DF2": 1.22, "optB88-vdW": 0.94, "HSE06-D3(BJ)": 1.24, "ωB97M-V": 1.14}, {"member": "AcOH [acetic acid]", "note": "Ru(tmm)(CO)₃ → Ru(tmm)(CO)₂* + CO.", "r²SCAN+rVV10": 1.22, "rev-vdW-DF2": 1.28, "optB88-vdW": 0.97, "HSE06-D3(BJ)": 1.19, "ωB97M-V": 1.02}, {"member": "BuPO₃H₂ [butylphosphonic acid]", "note": "O–H* + Ru(tmm)(CO)₃ → O–Ru(CO)₃(tmm·H)*.", "r²SCAN+rVV10": 0.91, "rev-vdW-DF2": 0.93, "optB88-vdW": 0.65, "HSE06-D3(BJ)": 0.93, "ωB97M-V": 1.08}, {"member": "HCOOH [formic acid]", "note": "Ru(tmm)(CO)₃ → Ru(tmm)(CO)₂* + CO.", "r²SCAN+rVV10": 1.26, "rev-vdW-DF2": 1.33, "optB88-vdW": 1.02, "HSE06-D3(BJ)": 1.22, "ωB97M-V": 1.06}, {"member": "IiPr [1,3-diisopropylimidazol-2-ylidene]", "note": "[C₉H₁₇N₂]* + Ru(tmm)(CO)₃ → [C₉H₁₇N₂]Ru(tmm)(CO)₂* + CO, where the inhibitor's group is in square brackets. Its top is a constrained structure, and no saddle. Its product has a RuC₁₅H₂₃N₂O₂ with no bond to the face or the layer. Whether that would stay wasn't calculated.", "r²SCAN+rVV10": 1.98, "rev-vdW-DF2": 2.03, "optB88-vdW": 1.83, "HSE06-D3(BJ)": 2.1, "ωB97M-V": 1.89}, {"member": "MeSO₃H [methanesulfonic acid]", "note": "Ru(tmm)(CO)₃ → Ru(tmm)(CO)₂* + CO.", "r²SCAN+rVV10": 1.35, "rev-vdW-DF2": 1.43, "optB88-vdW": 1.09, "HSE06-D3(BJ)": 1.26, "ωB97M-V": 1.05}, {"member": "OctPO₃H₂ [octylphosphonic acid]", "note": "[C₈H₁₈O₃P]* + Ru(tmm)(CO)₃ → [C₈H₁₈O₃P]Ru(tmm)(CO)₂* + CO, where the inhibitor's group is in square brackets.", "r²SCAN+rVV10": 1.35, "rev-vdW-DF2": 1.38, "optB88-vdW": 1.16, "HSE06-D3(BJ)": 1.32, "ωB97M-V": 1.16}, {"member": "PhCOOH [benzoic acid]", "note": "Ru(tmm)(CO)₃ → Ru(tmm)(CO)₂* + CO.", "r²SCAN+rVV10": 1.11, "rev-vdW-DF2": 1.16, "optB88-vdW": 0.81, "HSE06-D3(BJ)": 1.07, "ωB97M-V": 0.9}, {"member": "PhPO₃H₂ [phenylphosphonic acid]", "note": "Ru(tmm)(CO)₃ → Ru(tmm)(CO)₂* + CO.", "r²SCAN+rVV10": 1.19, "rev-vdW-DF2": 1.26, "optB88-vdW": 0.89, "HSE06-D3(BJ)": 1.12, "ωB97M-V": 0.93}, {"member": "Si(nBu)(OH)₃ [butyltrihydroxysilane]", "note": "[C₄H₁₁O₃Si]* + Ru(tmm)(CO)₃ → [C₄H₁₁O₃Si]Ru(tmm)(CO)₂* + CO, where the inhibitor's group is in square brackets.", "r²SCAN+rVV10": 1.29, "rev-vdW-DF2": 1.34, "optB88-vdW": 1.02, "HSE06-D3(BJ)": 1.35, "ωB97M-V": 1.12}, {"member": "SiMe(NMe₂)₃ [tris(dimethylamino)(methyl)silane]", "note": "Ru(tmm)(CO)₃ → Ru(tmm)(CO)₂* + CO.", "r²SCAN+rVV10": 1.42, "rev-vdW-DF2": 1.45, "optB88-vdW": 1.12, "HSE06-D3(BJ)": 1.31, "ωB97M-V": 1.15}, {"member": "SiMe₂(C₂H₄CF₃)(NMe₂) [(dimethylamino)dimethyl(3,3,3-trifluoropropyl)silane]", "note": "Ru(tmm)(CO)₃ → Ru(tmm)(CO)₂* + CO.", "r²SCAN+rVV10": 1.34, "rev-vdW-DF2": 1.45, "optB88-vdW": 1.07, "HSE06-D3(BJ)": 1.32, "ωB97M-V": 1.05}, {"member": "SiMe₂(NMe₂)₂ [bis(dimethylamino)dimethylsilane]", "note": "O–H* + Ru(tmm)(CO)₃ → O–Ru(CO)₃(tmm·H)*.", "r²SCAN+rVV10": 0.71, "rev-vdW-DF2": 0.77, "optB88-vdW": 0.46, "HSE06-D3(BJ)": 0.77, "ωB97M-V": 0.84}, {"member": "SiMe₂(nBu)(NMe₂) [butyl(dimethylamino)dimethylsilane]", "note": "Ru(tmm)(CO)₃ → Ru(tmm)(CO)₂* + CO. Its top is a constrained structure, and no saddle.", "r²SCAN+rVV10": 1.39, "rev-vdW-DF2": 1.43, "optB88-vdW": 1.05, "HSE06-D3(BJ)": 1.32, "ωB97M-V": 1.07}, {"member": "SiMe₂(nOct)(NMe₂) [(dimethylamino)dimethyl(octyl)silane]", "note": "Ru(tmm)(CO)₃ → Ru(tmm)(CO)₂* + CO.", "r²SCAN+rVV10": 1.43, "rev-vdW-DF2": 1.54, "optB88-vdW": 1.23, "HSE06-D3(BJ)": 1.42, "ωB97M-V": 1.14}, {"member": "SiMe₂(tBu)(NMe₂) [(tert-butyl)(dimethylamino)dimethylsilane]", "note": "O–H* + Ru(tmm)(CO)₃ → O–Ru(CO)₃(tmm·H)*.", "r²SCAN+rVV10": 1.21, "rev-vdW-DF2": 1.31, "optB88-vdW": 0.98, "HSE06-D3(BJ)": 1.25, "ωB97M-V": 1.33}, {"member": "SiMe₃(NMe₂) [(dimethylamino)trimethylsilane]", "note": "Ru(tmm)(CO)₃ → Ru(tmm)(CO)₂* + CO.", "r²SCAN+rVV10": 1.34, "rev-vdW-DF2": 1.43, "optB88-vdW": 1.09, "HSE06-D3(BJ)": 1.3, "ωB97M-V": 1.06}, {"member": "nPrCOOH [butanoic acid]", "note": "Ru(tmm)(CO)₃ → Ru(tmm)(CO)₂* + CO.", "r²SCAN+rVV10": 1.19, "rev-vdW-DF2": 1.26, "optB88-vdW": 0.94, "HSE06-D3(BJ)": 1.15, "ωB97M-V": 0.98}, {"member": "tBuCOOH [pivalic acid]", "note": "O–H* + Ru(tmm)(CO)₃ → O–Ru(CO)₃(tmm·H)*.", "r²SCAN+rVV10": 0.94, "rev-vdW-DF2": 0.95, "optB88-vdW": 0.65, "HSE06-D3(BJ)": 0.95, "ωB97M-V": 1.07}]}, {"quantity": "the whole precursor's adsorption energy on the layer with one molecule missing, in eV", "methods_and_checks": ["Plane-wave PAW DFT on slabs in the DFT code. Learned potentials proposed the structures, r²SCAN+rVV10 converged them, and any other method is a single point on those. Energies have no zero-point terms. Each member has the fastest of its searched reactions, by transition-state theory at 250 °C and 10 Pa, so the sort can change along the series. A product can fall back until its by-product leaves, or until a further step uses it up, which is assumed to take a second. An H atom that splits off an arriving molecule on a metal is assumed not to return. The layer is one packing in a small periodic cell, on an ideal slab, and a missing molecule repeats in every cell. A real layer has a range of gaps, and boundaries and dirt, and can spread aside to make room. A co-reactant can also change it, as by hydrolysing a silane's remaining ligands. So these numbers don't say whether a real film grows. No barrier in a layer has been checked against a measurement. Forty cases on layers were searched again, from another seed and with twice the effort. In r²SCAN+rVV10, 76 bound states moved by 0.06 eV on average (5% of the binding), and three were lower by 0.2 to 0.9 eV. 126 reactions' tops moved by 0.15 eV (13% of their mean distance from the gas's level): 12 were lower by 0.2 to 1.3 eV, and 14 higher by 0.2 to 1.0. So the fastest rate at 250 °C moved over a hundredfold on 17 of 75 faces. Both searches share their potentials and their rules for sites, and can miss the same path. These are calculated steps on ideal slabs, and no forecast of whether or where a film grows, even where the methods agree. A rule that we built on such steps called 22 of 50 published cases of selective deposition rightly (44%), where always saying “no selectivity” gets 25."], "members": [{"member": "HCOOH [formic acid]", "r²SCAN+rVV10": -0.54, "rev-vdW-DF2": -0.45, "optB88-vdW": -0.67, "HSE06-D3(BJ)": -0.59, "ωB97M-V": -0.57}, {"member": "Si(nBu)(OH)₃ [butyltrihydroxysilane]", "r²SCAN+rVV10": -0.82, "rev-vdW-DF2": -0.67, "optB88-vdW": -1.0, "HSE06-D3(BJ)": -0.81, "ωB97M-V": -0.85}], "agreement": {"margin": 0.1, "all methods": {"on_each_member's_sign": {"agree": 2, "disagree": 0}, "on_each_pair's_order": {"agree": 1, "disagree": 0}}, "rev-vdW-DF2 against r²SCAN+rVV10": {"on_each_member's_sign": {"agree": 2, "disagree": 0}, "on_each_pair's_order": {"agree": 1, "disagree": 0}, "mean_difference": 0.12, "mean_absolute_difference_as_percent_of_the_mean_size": 17.6, "mean_absolute_difference_in_changes_between_members_as_percent_of_their_mean_size": 21.4}, "optB88-vdW against r²SCAN+rVV10": {"on_each_member's_sign": {"agree": 2, "disagree": 0}, "on_each_pair's_order": {"agree": 1, "disagree": 0}, "mean_difference": -0.155, "mean_absolute_difference_as_percent_of_the_mean_size": 22.8, "mean_absolute_difference_in_changes_between_members_as_percent_of_their_mean_size": 17.9}, "HSE06-D3(BJ) against r²SCAN+rVV10": {"on_each_member's_sign": {"agree": 2, "disagree": 0}, "on_each_pair's_order": {"agree": 1, "disagree": 0}, "mean_difference": -0.02, "mean_absolute_difference_as_percent_of_the_mean_size": 4.4, "mean_absolute_difference_in_changes_between_members_as_percent_of_their_mean_size": 21.4}, "ωB97M-V against r²SCAN+rVV10": {"on_each_member's_sign": {"agree": 2, "disagree": 0}, "on_each_pair's_order": {"agree": 1, "disagree": 0}, "mean_difference": -0.03, "mean_absolute_difference_as_percent_of_the_mean_size": 4.4, "mean_absolute_difference_in_changes_between_members_as_percent_of_their_mean_size": 0.0}}}, {"quantity": "the energy of the fastest reaction's top on the layer with one molecule missing, from the reactants, in eV", "methods_and_checks": ["Plane-wave PAW DFT on slabs in the DFT code. Learned potentials proposed the structures, r²SCAN+rVV10 converged them, and any other method is a single point on those. Energies have no zero-point terms. Each member has the fastest of its searched reactions, by transition-state theory at 250 °C and 10 Pa, so the sort can change along the series. A product can fall back until its by-product leaves, or until a further step uses it up, which is assumed to take a second. An H atom that splits off an arriving molecule on a metal is assumed not to return. The layer is one packing in a small periodic cell, on an ideal slab, and a missing molecule repeats in every cell. A real layer has a range of gaps, and boundaries and dirt, and can spread aside to make room. A co-reactant can also change it, as by hydrolysing a silane's remaining ligands. So these numbers don't say whether a real film grows. No barrier in a layer has been checked against a measurement. Forty cases on layers were searched again, from another seed and with twice the effort. In r²SCAN+rVV10, 76 bound states moved by 0.06 eV on average (5% of the binding), and three were lower by 0.2 to 0.9 eV. 126 reactions' tops moved by 0.15 eV (13% of their mean distance from the gas's level): 12 were lower by 0.2 to 1.3 eV, and 14 higher by 0.2 to 1.0. So the fastest rate at 250 °C moved over a hundredfold on 17 of 75 faces. Both searches share their potentials and their rules for sites, and can miss the same path. These are calculated steps on ideal slabs, and no forecast of whether or where a film grows, even where the methods agree. A rule that we built on such steps called 22 of 50 published cases of selective deposition rightly (44%), where always saying “no selectivity” gets 25."], "members": [{"member": "HCOOH [formic acid]", "note": "Ru(tmm)(CO)₃ → Ru(tmm)(CO)₂* + CO.", "r²SCAN+rVV10": 1.26, "rev-vdW-DF2": 1.33, "optB88-vdW": 1.03, "HSE06-D3(BJ)": 1.22, "ωB97M-V": 1.07}, {"member": "Si(nBu)(OH)₃ [butyltrihydroxysilane]", "note": "O–H* + Ru(tmm)(CO)₃ → O–Ru(CO)₃(tmm·H)*.", "r²SCAN+rVV10": 0.97, "rev-vdW-DF2": 1.08, "optB88-vdW": 0.73, "HSE06-D3(BJ)": 1.11, "ωB97M-V": 1.09}], "agreement": {"margin": 0.1, "all methods": {"on_each_member's_sign": {"agree": 2, "disagree": 0}, "on_each_pair's_order": {"agree": 0, "disagree": 0, "too_close_to_tell": 1}}, "rev-vdW-DF2 against r²SCAN+rVV10": {"on_each_member's_sign": {"agree": 2, "disagree": 0}, "on_each_pair's_order": {"agree": 1, "disagree": 0}, "mean_difference": 0.09, "mean_absolute_difference_as_percent_of_the_mean_size": 8.1, "mean_absolute_difference_in_changes_between_members_as_percent_of_their_mean_size": 13.8}, "optB88-vdW against r²SCAN+rVV10": {"on_each_member's_sign": {"agree": 2, "disagree": 0}, "on_each_pair's_order": {"agree": 1, "disagree": 0}, "mean_difference": -0.235, "mean_absolute_difference_as_percent_of_the_mean_size": 21.1, "mean_absolute_difference_in_changes_between_members_as_percent_of_their_mean_size": 3.4}, "HSE06-D3(BJ) against r²SCAN+rVV10": {"on_each_member's_sign": {"agree": 2, "disagree": 0}, "on_each_pair's_order": {"agree": 1, "disagree": 0}, "mean_difference": 0.05, "mean_absolute_difference_as_percent_of_the_mean_size": 8.1, "mean_absolute_difference_in_changes_between_members_as_percent_of_their_mean_size": 62.1}, "ωB97M-V against r²SCAN+rVV10": {"on_each_member's_sign": {"agree": 2, "disagree": 0}, "on_each_pair's_order": {"agree": 0, "disagree": 0, "too_close_to_tell": 1}, "mean_difference": -0.035, "mean_absolute_difference_as_percent_of_the_mean_size": 13.9, "mean_absolute_difference_in_changes_between_members_as_percent_of_their_mean_size": 106.9}}}]}